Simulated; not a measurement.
{"formula": "Y2Ti2SiO9", "space_group": "C2/m", "property": "effective masses", "method": {"name": "r²SCAN without spin–orbit coupling or phonons, as the bare bands' conductivity masses, averaged over each edge's carriers at 300 K", "program": "The DFT code and BoltzTraP2 26.3.1", "known_error": "We have no test on bands as narrow as its holes', whose masses depend strongly on the functional, and whose real carriers often hop as small polarons, while in our tests the electrons' masses of 12 semiconductors were 8% off HSE06's."}, "notes": ["A carrier's mass is the harmonic mean over directions.", "The distance to the next band is the least at one k-point, among the states within 0.1 eV of the edge.", "Coordinates of k are in the reciprocal axes of the conventional cell.", "The remaining notes are on the crystal's structure and ground state.", "In a wide-gap oxide of Ti, V, Nb, Ta, Mo or W, the gap in r²SCAN is typically 0 to 15% below the measured edge of absorption, by our tests."], "values": {"electron_mass_mₑ": 2.7, "electron_masses_by_direction_mₑ": {"along b": 0.94, "at 4° from the normal to the ab plane": 31, "at 4° from a": 42}, "electron_density_of_states_mass_mₑ": 5.0, "effective_density_of_conduction_states_at_300_K_per_cm3": 2.8e+20, "conduction_bottom_at": "Γ", "distance_to_the_next_conduction_band_eV": 0.41, "hole_mass_mₑ": 6.3, "hole_masses_by_direction_mₑ": {"at 6° from the normal to the bc plane": 4.8, "at 6° from c": 6.4, "along b": 9.1}, "hole_density_of_states_mass_mₑ": 13, "effective_density_of_valence_states_at_300_K_per_cm3": 1.1e+21, "valence_top_at": "near k = (0.29, 0.16, −0.31)", "distance_to_the_next_valence_band_eV": 0.0}, "structure": {"cell": {"a": 16.474, "b": 5.674, "c": 7.399, "beta": 111.08}, "sites": [["Y", "4i", 0.1045, 0, 0.6714], ["Y", "4i", 0.2139, 0, 0.3085], ["Ti", "4g", 0, 0.2412, 0], ["Ti", "4i", 0.4165, 0, 0.5454], ["Si", "4i", 0.3313, 0, 0.0046], ["O", "4h", 0, 0.2698, 0.5], ["O", "4i", 0.0112, 0, 0.1815], ["O", "4i", 0.2316, 0, 0.8721], ["O", "4i", 0.3454, 0, 0.2329], ["O", "4i", 0.4794, 0, 0.8119], ["O", "8j", 0.1256, 0.2591, 0.0485], ["O", "8j", 0.1636, 0.2525, 0.4842]], "relaxed_in": "r²SCAN", "starting_structure": "a guess, made by putting other elements into another crystal's structure, and relaxing or resizing it with learned potentials"}, "ground_state": {"method": "r²SCAN", "program": "dft", "energy_above_hull_meV_per_atom": 45, "magnetic_order": "none"}, "notes_on_the_results": {"notes": ["The valence band comes within 0.02 eV of its top at Γ too."]}, "run_times": {"this_property": ["r²SCAN single point with band energies, 5 runs (28 atoms, 36 k-points): from 10 s (bands at 50 k-points) to 31 s (bands at 320 k-points) on 16 vCPUs (AMD EPYC), summing to 1.8 min.", "r²SCAN single point with band energies (28 atoms, 36 k-points, bands at 1 k-point): 14 s on 4 vCPUs (Intel Xeon).", "BoltzTraP2, band interpolation and Boltzmann transport (28 atoms, 11 bands, 544 irreducible k-points): 7 s on 4 vCPUs (AMD EPYC).", "Together these used 31 vCPU-minutes."]}}